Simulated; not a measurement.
{"series": "Defects on a site of Si in 4H-SiC, at the charge -1", "what_changes": "the guest", "about": "These values are gathered from the members' own records, and the series may have further members that aren't given here. A pair of members is compared in the methods that have both. The methods disagree on it if two put it in opposite orders, each by more than any stated margin, and it's otherwise too close to tell if one is within that margin. Signs are counted likewise. A percentage is null where the mean size is within the margin. Agreement between methods doesn't show that they're right.", "quantities": [{"quantity": "the relaxation volume with the Fermi level tied to the valence band's edge, in Å³", "methods_and_checks": ["Plane-wave PAW DFT, from supercells' stresses, with each method on its own lattice. Against measurements, and as a share of their mean size, HSE06 missed the volumes of 12 dopants in Si, Ge, GaAs and diamond by 20% on average, the pressure shifts of 16 levels in Si, Ge, GaAs and InP by 19%, and the traceless dipoles of 6 defects in Si and diamond by 26%, with every clear sign right. Most of those levels' shifts are largely the band's own. No other host was checked, and so no oxide or nitride."], "members": [{"member": "Ag on a site of Si", "HSE06": 9.2, "DD-r²SCAN": 9.3, "r²SCAN": 9.2}, {"member": "Al on a site of Si", "HSE06": 3.8, "DD-r²SCAN": 3.8, "r²SCAN": 3.7}, {"member": "Au on a site of Si", "HSE06": 9.3, "DD-r²SCAN": 9.5, "r²SCAN": 9.5}, {"member": "B on a site of Si", "HSE06": -6.2, "DD-r²SCAN": -6.0, "r²SCAN": -6.2, "HSEsol": -6.2}, {"member": "Be on a site of Si", "HSE06": 0.0, "DD-r²SCAN": 0.2, "r²SCAN": -0.3}, {"member": "Ca on a site of Si", "HSE06": 14.0, "DD-r²SCAN": 14.1, "r²SCAN": 14.0}, {"member": "Cd on a site of Si", "HSE06": 10.8, "DD-r²SCAN": 10.9, "r²SCAN": 10.8}, {"member": "Co on a site of Si", "HSE06": 3.8, "DD-r²SCAN": 3.8, "r²SCAN": 3.4, "HSEsol": 3.4}, {"member": "Cr on a site of Si", "HSE06": 5.1, "DD-r²SCAN": 5.2, "r²SCAN": 4.8}, {"member": "Cu on a site of Si", "HSE06": 3.8, "DD-r²SCAN": 3.8, "r²SCAN": 3.6}, {"member": "Fe on a site of Si", "HSE06": 4.7, "DD-r²SCAN": 4.8, "r²SCAN": 4.3}, {"member": "Ga on a site of Si", "HSE06": 4.6, "DD-r²SCAN": 4.5, "r²SCAN": 4.4}, {"member": "Hg on a site of Si", "HSE06": 11.4, "DD-r²SCAN": 11.6, "r²SCAN": 11.6}, {"member": "In on a site of Si", "HSE06": 10.6, "DD-r²SCAN": 10.7, "r²SCAN": 10.7}, {"member": "Ir on a site of Si", "HSE06": 6.8, "DD-r²SCAN": 7.0, "r²SCAN": 6.9}, {"member": "Mg on a site of Si", "HSE06": 7.8, "DD-r²SCAN": 7.8, "r²SCAN": 7.6}, {"member": "Mn on a site of Si", "HSE06": 5.2, "DD-r²SCAN": 5.3, "r²SCAN": 4.7}, {"member": "Nb on a site of Si", "HSE06": 9.6, "DD-r²SCAN": 10.0, "r²SCAN": 9.8}, {"member": "Ni on a site of Si", "HSE06": 3.1, "DD-r²SCAN": 3.1, "r²SCAN": 2.8}, {"member": "Os on a site of Si", "HSE06": 6.7, "DD-r²SCAN": 7.0, "r²SCAN": 6.8}, {"member": "Pd on a site of Si", "HSE06": 7.3, "DD-r²SCAN": 7.6, "r²SCAN": 7.5}, {"member": "Pt on a site of Si", "HSE06": 7.7, "DD-r²SCAN": 7.9, "r²SCAN": 7.9}, {"member": "Re on a site of Si", "HSE06": 7.4, "DD-r²SCAN": 7.6, "r²SCAN": 7.3}, {"member": "Rh on a site of Si", "HSE06": 6.2, "DD-r²SCAN": 6.5, "r²SCAN": 6.4}, {"member": "Ru on a site of Si", "HSE06": 6.0, "DD-r²SCAN": 6.3, "r²SCAN": 6.1}, {"member": "Sc on a site of Si", "HSE06": 9.9, "DD-r²SCAN": 9.9, "r²SCAN": 9.8}, {"member": "Ta on a site of Si", "HSE06": 9.2, "DD-r²SCAN": 9.5, "r²SCAN": 9.2}, {"member": "Tc on a site of Si", "HSE06": 6.8, "DD-r²SCAN": 7.0, "r²SCAN": 6.8}, {"member": "Ti on a site of Si", "HSE06": 7.5, "DD-r²SCAN": 7.6, "r²SCAN": 7.2}, {"member": "Y on a site of Si", "HSE06": 14.8, "DD-r²SCAN": 15.0, "r²SCAN": 15.0}, {"member": "Zn on a site of Si", "HSE06": 5.5, "DD-r²SCAN": 5.4, "r²SCAN": 5.0}, {"member": "a vacancy of Si", "HSE06": 2.4, "DD-r²SCAN": 2.5, "r²SCAN": 2.4}, {"member": "vanadium on a site of Si", "HSE06": 6.3, "DD-r²SCAN": 6.3, "r²SCAN": 6.0}], "agreement": {"margin": 0.7, "all methods": {"on_each_member's_sign": {"agree": 32, "disagree": 0, "too_close_to_tell": 1}, "on_each_pair's_order": {"agree": 455, "disagree": 0, "too_close_to_tell": 73}}, "DD-r²SCAN against HSE06": {"on_each_member's_sign": {"agree": 32, "disagree": 0, "too_close_to_tell": 1}, "on_each_pair's_order": {"agree": 459, "disagree": 0, "too_close_to_tell": 69}, "mean_difference": 0.133, "mean_absolute_difference_as_percent_of_the_mean_size": 2.1, "mean_absolute_difference_in_changes_between_members_as_percent_of_their_mean_size": 3.3}, "r²SCAN against HSE06": {"on_each_member's_sign": {"agree": 32, "disagree": 0, "too_close_to_tell": 1}, "on_each_pair's_order": {"agree": 459, "disagree": 0, "too_close_to_tell": 69}, "mean_difference": -0.0727, "mean_absolute_difference_as_percent_of_the_mean_size": 2.6, "mean_absolute_difference_in_changes_between_members_as_percent_of_their_mean_size": 6.0}, "HSEsol against HSE06": {"on_each_member's_sign": {"agree": 2, "disagree": 0}, "on_each_pair's_order": {"agree": 1, "disagree": 0}, "mean_difference": -0.2, "mean_absolute_difference_as_percent_of_the_mean_size": 4.0, "mean_absolute_difference_in_changes_between_members_as_percent_of_their_mean_size": 4.0}}}]}